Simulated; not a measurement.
{"series": "Diffusion of Cu as an interstitial along grain boundaries of TaN (WC type)", "what_changes": "the boundary", "about": "These values are gathered from the members' own records, and the series may have further members that aren't given here. A pair of members is compared in the methods that have both. The methods disagree on it if two put it in opposite orders, each by more than any stated margin, and it's otherwise too close to tell if one is within that margin. Signs are counted likewise. A percentage is null where the mean size is within the margin. Agreement between methods doesn't show that they're right.", "quantities": [{"quantity": "migration barrier in the easiest direction, in eV", "methods_and_checks": ["r²SCAN forms and saddles in the DFT code, from a learned potential's search, with the other methods as single points on those structures, scaled to their own lattices. They're at 0 K, with one defect in a small periodic cell. Each migration barrier counts from the lowest state in its own cell, so a boundary that binds the mover can have a higher one than the crystal and still carry more. A migration barrier leaves out the cost of forming the defect. No antisites were sought. Too few measurements could be compared to pass or fail our migration barriers in conducting compounds. The mean error of r²SCAN was 1.56 eV for 3 loosely measured activation energies of guests in films of TiN (205% of their size, with all of ours too high). Such measurements disagree widely, and a film may have open gaps between its grains."], "members": [{"member": "(0001) twin boundary", "r²SCAN": 3.91, "PBEsol": 4.11, "RPBE": 3.7}, {"member": "(10-12) twin boundary", "r²SCAN": 0.51, "PBEsol": 0.5, "RPBE": 0.39}, {"member": "(10-11) twin boundary", "r²SCAN": 2.88, "PBEsol": 2.9, "RPBE": 2.58}, {"member": "Σ7 (21-30) twin boundary", "note": "For Cu as an interstitial, at the boundary: its lowest form also has N of the clean cell over 0.7 Å from any site, as when the guest pushes an atom aside or takes its place. The relaxed hops of its routes don't pass that form, so its barriers assume equilibrium between the forms, and leaving it may take more.", "r²SCAN": 0.91, "PBEsol": 0.83, "RPBE": 0.76}, {"member": "Σ13 (31-40) twin boundary", "r²SCAN": 2.3, "PBEsol": 2.34, "RPBE": 2.15}, {"member": "(10-13) twin boundary", "r²SCAN": 1.48, "PBEsol": 1.35, "RPBE": 1.39}, {"member": "(11-21) twin boundary", "note": "For Cu as an interstitial, at the boundary: its lowest form also has Ta of the clean cell over 0.7 Å from any site, as when the guest pushes an atom aside or takes its place. Its routes don't pass that form, so its barriers assume equilibrium between the forms, and leaving it may take more.", "r²SCAN": 2.1, "PBEsol": 2.26, "RPBE": 2.09}, {"member": "(11-22) twin boundary", "r²SCAN": 0.51, "PBEsol": 0.51, "RPBE": 0.45}], "agreement": {"margin": 0.05, "all methods": {"on_each_member's_sign": {"agree": 8, "disagree": 0}, "on_each_pair's_order": {"agree": 27, "disagree": 0, "too_close_to_tell": 1}}, "PBEsol against r²SCAN": {"on_each_member's_sign": {"agree": 8, "disagree": 0}, "on_each_pair's_order": {"agree": 27, "disagree": 0, "too_close_to_tell": 1}, "mean_difference": 0.025, "mean_absolute_difference_as_percent_of_the_mean_size": 4.4, "mean_absolute_difference_in_changes_between_members_as_percent_of_their_mean_size": 9.1}, "RPBE against r²SCAN": {"on_each_member's_sign": {"agree": 8, "disagree": 0}, "on_each_pair's_order": {"agree": 27, "disagree": 0, "too_close_to_tell": 1}, "mean_difference": -0.136, "mean_absolute_difference_as_percent_of_the_mean_size": 7.5, "mean_absolute_difference_in_changes_between_members_as_percent_of_their_mean_size": 7.4}}}, {"quantity": "segregation energy of the lowest state, in eV (negative where it's bound)", "methods_and_checks": [{"for": ["(0001) twin boundary"], "about": "r²SCAN forms and saddles in the DFT code, from a learned potential's search, with the other methods as single points on those structures, scaled to their own lattices. They're at 0 K, with one defect in a small periodic cell. Each migration barrier counts from the lowest state in its own cell, so a boundary that binds the mover can have a higher one than the crystal and still carry more. A migration barrier leaves out the cost of forming the defect. No antisites were sought. Too few measurements could be compared to pass or fail our migration barriers in conducting compounds. The mean error of r²SCAN was 1.56 eV for 3 loosely measured activation energies of guests in films of TiN (205% of their size, with all of ours too high). Such measurements disagree widely, and a film may have open gaps between its grains."}, {"for": ["(10-12) twin boundary", "(10-11) twin boundary", "Σ7 (21-30) twin boundary", "Σ13 (31-40) twin boundary", "(10-13) twin boundary", "(11-21) twin boundary", "(11-22) twin boundary"], "about": "r²SCAN forms and saddles in the DFT code, from a learned potential's search, with the other methods as single points on those structures, scaled to their own lattices. They're at 0 K, with one defect in a small periodic cell. Each migration barrier counts from the lowest state in its own cell, so a boundary that binds the mover can have a higher one than the crystal and still carry more. A migration barrier leaves out the cost of forming the defect. No antisites were sought. Too few measurements could be compared to pass or fail our migration barriers in conducting compounds. The mean error of r²SCAN was 1.56 eV for 3 loosely measured activation energies of guests in films of TiN (205% of their size, with all of ours too high). Such measurements disagree widely, and a film may have open gaps between its grains. The perfect crystal's energy, from which a segregation energy counts, is corrected to a cell of 432 sites, by r²SCAN's change there, in every method. "}], "members": [{"member": "(0001) twin boundary", "note": "For Cu as an interstitial, in the perfect crystal: its route in any direction passes a form with an atom on another element's site, and such routes weren't sought systematically.", "r²SCAN": -0.03, "PBEsol": -0.05, "RPBE": -0.05}, {"member": "(10-12) twin boundary", "note": "For Cu as an interstitial, in the perfect crystal: its route in any direction passes a form with an atom on another element's site, and such routes weren't sought systematically.", "r²SCAN": -5.22, "PBEsol": -5.06, "RPBE": -4.89}, {"member": "(10-11) twin boundary", "note": "For Cu as an interstitial, in the perfect crystal: its route in any direction passes a form with an atom on another element's site, and such routes weren't sought systematically.", "r²SCAN": -2.9, "PBEsol": -2.76, "RPBE": -2.75}, {"member": "Σ7 (21-30) twin boundary", "note": "For Cu as an interstitial, at the boundary: its lowest form also has N of the clean cell over 0.7 Å from any site, as when the guest pushes an atom aside or takes its place. The relaxed hops of its routes don't pass that form, so its barriers assume equilibrium between the forms, and leaving it may take more. For Cu as an interstitial, in the perfect crystal: its route in any direction passes a form with an atom on another element's site, and such routes weren't sought systematically.", "r²SCAN": -6.21, "PBEsol": -5.98, "RPBE": -5.84}, {"member": "Σ13 (31-40) twin boundary", "note": "For Cu as an interstitial, in the perfect crystal: its route in any direction passes a form with an atom on another element's site, and such routes weren't sought systematically.", "r²SCAN": -5.67, "PBEsol": -5.49, "RPBE": -5.42}, {"member": "(10-13) twin boundary", "note": "For Cu as an interstitial, in the perfect crystal: its route in any direction passes a form with an atom on another element's site, and such routes weren't sought systematically.", "r²SCAN": -5.6, "PBEsol": -5.32, "RPBE": -5.26}, {"member": "(11-21) twin boundary", "note": "For Cu as an interstitial, at the boundary: its lowest form also has Ta of the clean cell over 0.7 Å from any site, as when the guest pushes an atom aside or takes its place. Its routes don't pass that form, so its barriers assume equilibrium between the forms, and leaving it may take more. For Cu as an interstitial, in the perfect crystal: its route in any direction passes a form with an atom on another element's site, and such routes weren't sought systematically.", "r²SCAN": -3.64, "PBEsol": -3.69, "RPBE": -3.77}, {"member": "(11-22) twin boundary", "note": "For Cu as an interstitial, in the perfect crystal: its route in any direction passes a form with an atom on another element's site, and such routes weren't sought systematically.", "r²SCAN": -7.62, "PBEsol": -7.51, "RPBE": -7.26}], "agreement": {"margin": 0.05, "all methods": {"on_each_member's_sign": {"agree": 7, "disagree": 0, "too_close_to_tell": 1}, "on_each_pair's_order": {"agree": 28, "disagree": 0}}, "PBEsol against r²SCAN": {"on_each_member's_sign": {"agree": 7, "disagree": 0, "too_close_to_tell": 1}, "on_each_pair's_order": {"agree": 28, "disagree": 0}, "mean_difference": 0.129, "mean_absolute_difference_as_percent_of_the_mean_size": 3.2, "mean_absolute_difference_in_changes_between_members_as_percent_of_their_mean_size": 5.0}, "RPBE against r²SCAN": {"on_each_member's_sign": {"agree": 7, "disagree": 0, "too_close_to_tell": 1}, "on_each_pair's_order": {"agree": 28, "disagree": 0}, "mean_difference": 0.206, "mean_absolute_difference_as_percent_of_the_mean_size": 5.3, "mean_absolute_difference_in_changes_between_members_as_percent_of_their_mean_size": 7.9}}}, {"quantity": "migration barrier in the easiest direction less the perfect crystal's, in eV", "methods_and_checks": ["r²SCAN forms and saddles in the DFT code, from a learned potential's search, with the other methods as single points on those structures, scaled to their own lattices. They're at 0 K, with one defect in a small periodic cell. Each migration barrier counts from the lowest state in its own cell, so a boundary that binds the mover can have a higher one than the crystal and still carry more. A migration barrier leaves out the cost of forming the defect. No antisites were sought. Too few measurements could be compared to pass or fail our migration barriers in conducting compounds. The mean error of r²SCAN was 1.56 eV for 3 loosely measured activation energies of guests in films of TiN (205% of their size, with all of ours too high). Such measurements disagree widely, and a film may have open gaps between its grains."], "members": [{"member": "(0001) twin boundary", "note": "For Cu as an interstitial, in the perfect crystal: its route in any direction passes a form with an atom on another element's site, and such routes weren't sought systematically.", "r²SCAN": -0.41, "PBEsol": -0.09, "RPBE": -0.08}, {"member": "(10-12) twin boundary", "note": "For Cu as an interstitial, in the perfect crystal: its route in any direction passes a form with an atom on another element's site, and such routes weren't sought systematically.", "r²SCAN": -3.81, "PBEsol": -3.7, "RPBE": -3.39}, {"member": "(10-11) twin boundary", "note": "For Cu as an interstitial, in the perfect crystal: its route in any direction passes a form with an atom on another element's site, and such routes weren't sought systematically.", "r²SCAN": -1.44, "PBEsol": -1.3, "RPBE": -1.2}, {"member": "Σ7 (21-30) twin boundary", "note": "For Cu as an interstitial, at the boundary: its lowest form also has N of the clean cell over 0.7 Å from any site, as when the guest pushes an atom aside or takes its place. The relaxed hops of its routes don't pass that form, so its barriers assume equilibrium between the forms, and leaving it may take more. For Cu as an interstitial, in the perfect crystal: its route in any direction passes a form with an atom on another element's site, and such routes weren't sought systematically.", "r²SCAN": -3.41, "PBEsol": -3.37, "RPBE": -3.02}, {"member": "Σ13 (31-40) twin boundary", "note": "For Cu as an interstitial, in the perfect crystal: its route in any direction passes a form with an atom on another element's site, and such routes weren't sought systematically.", "r²SCAN": -2.02, "PBEsol": -1.86, "RPBE": -1.63}, {"member": "(10-13) twin boundary", "note": "For Cu as an interstitial, in the perfect crystal: its route in any direction passes a form with an atom on another element's site, and such routes weren't sought systematically.", "r²SCAN": -2.84, "PBEsol": -2.85, "RPBE": -2.39}, {"member": "(11-21) twin boundary", "note": "For Cu as an interstitial, at the boundary: its lowest form also has Ta of the clean cell over 0.7 Å from any site, as when the guest pushes an atom aside or takes its place. Its routes don't pass that form, so its barriers assume equilibrium between the forms, and leaving it may take more. For Cu as an interstitial, in the perfect crystal: its route in any direction passes a form with an atom on another element's site, and such routes weren't sought systematically.", "r²SCAN": -2.22, "PBEsol": -1.94, "RPBE": -1.69}, {"member": "(11-22) twin boundary", "note": "For Cu as an interstitial, in the perfect crystal: its route in any direction passes a form with an atom on another element's site, and such routes weren't sought systematically.", "r²SCAN": -3.81, "PBEsol": -3.69, "RPBE": -3.33}], "agreement": {"margin": 0.05, "all methods": {"on_each_member's_sign": {"agree": 8, "disagree": 0}, "on_each_pair's_order": {"agree": 27, "disagree": 0, "too_close_to_tell": 1}}, "PBEsol against r²SCAN": {"on_each_member's_sign": {"agree": 8, "disagree": 0}, "on_each_pair's_order": {"agree": 27, "disagree": 0, "too_close_to_tell": 1}, "mean_difference": 0.145, "mean_absolute_difference_as_percent_of_the_mean_size": 5.9, "mean_absolute_difference_in_changes_between_members_as_percent_of_their_mean_size": 9.1}, "RPBE against r²SCAN": {"on_each_member's_sign": {"agree": 8, "disagree": 0}, "on_each_pair's_order": {"agree": 27, "disagree": 0, "too_close_to_tell": 1}, "mean_difference": 0.404, "mean_absolute_difference_as_percent_of_the_mean_size": 16.2, "mean_absolute_difference_in_changes_between_members_as_percent_of_their_mean_size": 7.4}}}, {"quantity": "activation energy of that mover's dilute flux in the easiest direction less the perfect crystal's, in eV (with the segregation energy counted)", "methods_and_checks": [{"for": ["(0001) twin boundary"], "about": "r²SCAN forms and saddles in the DFT code, from a learned potential's search, with the other methods as single points on those structures, scaled to their own lattices. They're at 0 K, with one defect in a small periodic cell. Each migration barrier counts from the lowest state in its own cell, so a boundary that binds the mover can have a higher one than the crystal and still carry more. A migration barrier leaves out the cost of forming the defect. No antisites were sought. Too few measurements could be compared to pass or fail our migration barriers in conducting compounds. The mean error of r²SCAN was 1.56 eV for 3 loosely measured activation energies of guests in films of TiN (205% of their size, with all of ours too high). Such measurements disagree widely, and a film may have open gaps between its grains."}, {"for": ["(10-12) twin boundary", "(10-11) twin boundary", "Σ7 (21-30) twin boundary", "Σ13 (31-40) twin boundary", "(10-13) twin boundary", "(11-21) twin boundary", "(11-22) twin boundary"], "about": "r²SCAN forms and saddles in the DFT code, from a learned potential's search, with the other methods as single points on those structures, scaled to their own lattices. They're at 0 K, with one defect in a small periodic cell. Each migration barrier counts from the lowest state in its own cell, so a boundary that binds the mover can have a higher one than the crystal and still carry more. A migration barrier leaves out the cost of forming the defect. No antisites were sought. Too few measurements could be compared to pass or fail our migration barriers in conducting compounds. The mean error of r²SCAN was 1.56 eV for 3 loosely measured activation energies of guests in films of TiN (205% of their size, with all of ours too high). Such measurements disagree widely, and a film may have open gaps between its grains. The perfect crystal's energy, from which a segregation energy counts, is corrected to a cell of 432 sites, by r²SCAN's change there, in every method. "}], "members": [{"member": "(0001) twin boundary", "note": "For Cu as an interstitial, in the perfect crystal: its route in any direction passes a form with an atom on another element's site, and such routes weren't sought systematically.", "r²SCAN": -0.44, "PBEsol": -0.14, "RPBE": -0.12}, {"member": "(10-12) twin boundary", "note": "For Cu as an interstitial, in the perfect crystal: its route in any direction passes a form with an atom on another element's site, and such routes weren't sought systematically.", "r²SCAN": -9.02, "PBEsol": -8.76, "RPBE": -8.28}, {"member": "(10-11) twin boundary", "note": "For Cu as an interstitial, in the perfect crystal: its route in any direction passes a form with an atom on another element's site, and such routes weren't sought systematically.", "r²SCAN": -4.34, "PBEsol": -4.07, "RPBE": -3.95}, {"member": "Σ7 (21-30) twin boundary", "note": "For Cu as an interstitial, at the boundary: its lowest form also has N of the clean cell over 0.7 Å from any site, as when the guest pushes an atom aside or takes its place. The relaxed hops of its routes don't pass that form, so its barriers assume equilibrium between the forms, and leaving it may take more. For Cu as an interstitial, in the perfect crystal: its route in any direction passes a form with an atom on another element's site, and such routes weren't sought systematically.", "r²SCAN": -9.62, "PBEsol": -9.35, "RPBE": -8.86}, {"member": "Σ13 (31-40) twin boundary", "note": "For Cu as an interstitial, in the perfect crystal: its route in any direction passes a form with an atom on another element's site, and such routes weren't sought systematically.", "r²SCAN": -7.69, "PBEsol": -7.35, "RPBE": -7.05}, {"member": "(10-13) twin boundary", "note": "For Cu as an interstitial, in the perfect crystal: its route in any direction passes a form with an atom on another element's site, and such routes weren't sought systematically.", "r²SCAN": -8.44, "PBEsol": -8.17, "RPBE": -7.65}, {"member": "(11-21) twin boundary", "note": "For Cu as an interstitial, at the boundary: its lowest form also has Ta of the clean cell over 0.7 Å from any site, as when the guest pushes an atom aside or takes its place. Its routes don't pass that form, so its barriers assume equilibrium between the forms, and leaving it may take more. For Cu as an interstitial, in the perfect crystal: its route in any direction passes a form with an atom on another element's site, and such routes weren't sought systematically.", "r²SCAN": -5.86, "PBEsol": -5.63, "RPBE": -5.46}, {"member": "(11-22) twin boundary", "note": "For Cu as an interstitial, in the perfect crystal: its route in any direction passes a form with an atom on another element's site, and such routes weren't sought systematically.", "r²SCAN": -11.42, "PBEsol": -11.2, "RPBE": -10.59}], "agreement": {"margin": 0.05, "all methods": {"on_each_member's_sign": {"agree": 8, "disagree": 0}, "on_each_pair's_order": {"agree": 28, "disagree": 0}}, "PBEsol against r²SCAN": {"on_each_member's_sign": {"agree": 8, "disagree": 0}, "on_each_pair's_order": {"agree": 28, "disagree": 0}, "mean_difference": 0.27, "mean_absolute_difference_as_percent_of_the_mean_size": 3.8, "mean_absolute_difference_in_changes_between_members_as_percent_of_their_mean_size": 1.1}, "RPBE against r²SCAN": {"on_each_member's_sign": {"agree": 8, "disagree": 0}, "on_each_pair's_order": {"agree": 28, "disagree": 0}, "mean_difference": 0.609, "mean_absolute_difference_as_percent_of_the_mean_size": 8.6, "mean_absolute_difference_in_changes_between_members_as_percent_of_their_mean_size": 5.9}}}]}